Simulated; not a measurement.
{"material": "amorphous Si₄₉Y₃₇La₁₄ oxide", "family": "silicate, aluminate and oxynitride glasses", "design": {"Al": 0, "Mg": 0, "Sr": 0, "La": 14, "Y": 37, "Sc": 0, "Ta": 0, "Ti": 0, "nitrogen": 0}, "nominal_atomic_percent": {"Si": 17.85, "Y": 13.48, "La": 5.1, "O": 63.57}, "method": "One small cell of this glass, which a learned potential quenched from the melt. r²SCAN in the DFT code relaxed the atoms without spin, in a cell whose volume the potential had set, and HSE06 was run on the result. A gap lies between a cell's highest filled and lowest empty levels at Γ, so tail and defect states count. The formation energy is from the elements' crystals and O₂ and N₂ molecules, with no correction. The quench is many orders of magnitude faster than any real melt's, and the glass has no hydrogen or pores, so a deposited film may be denser or lighter. This composition may crystallise or unmix when it is really melted.", "check_against_measurements": "None of these values has been checked against measurements.", "atoms_in_the_cell": {"La": 4, "O": 52, "Si": 14, "Y": 12}, "shows_crystalline_order": false, "formation_energy_ev_per_atom": -3.401, "r2scan_gap_ev": 4.604, "hse06_gap_ev": 5.711, "relaxation": {"converged": true, "steps": 12, "energy_change_ev": -0.195, "largest_force_left_ev_per_angstrom": 0.043}, "structure_from_the_learned_potential": {"cubic_cell_side_angstrom": 10.456, "positions_angstrom": {"La": [[2.886, 1.527, 8.581], [9.443, 10.392, 8.608], [4.463, 5.414, 4.245], [0.739, 0.823, 5.13]], "O": [[7.428, 8.526, 4.891], [6.629, 9.067, 2.279], [0.264, 5.37, 3.094], [3.039, 7.956, 7.37], [1.388, 2.922, 6.709], [1.804, 3.188, 9.983], [3.372, 0.199, 10.283], [9.29, 5.478, 7.947], [5.182, 2.022, 9.17], [1.346, 10.052, 7.461], [7.202, 0.665, 8.211], [5.246, 6.803, 6.438], [5.679, 8.471, 9.396], [6.997, 1.743, 4.418], [4.361, 2.507, 4.358], [9.974, 2.978, 4.361], [8.322, 8.518, 9.881], [3.204, 6.171, 10.441], [5.61, 1.869, 6.572], [0.738, 0.873, 10.017], [9.258, 0.287, 3.662], [6.941, 6.576, 3.467], [0.077, 5.658, 10.182], [0.672, 7.988, 5.989], [6.177, 4.205, 5.266], [4.83, 1.228, 2.037], [7.003, 6.454, 8.504], [5.731, 4.652, 9.829], [7.943, 5.985, 1.067], [2.374, 1.034, 3.155], [7.412, 2.799, 0.836], [1.377, 7.819, 1.073], [9.695, 2.801, 9.101], [9.213, 5.26, 5.369], [3.672, 4.206, 7.485], [8.296, 4.351, 3.066], [10.388, 2.867, 1.307], [5.781, 4.694, 2.29], [7.376, 3.309, 7.856], [0.891, 9.204, 3.51], [10.031, 9.762, 1.312], [3.751, 8.526, 1.467], [2.802, 6.208, 2.513], [1.414, 5.365, 7.761], [2.308, 5.08, 5.295], [9.014, 8.064, 2.927], [3.299, 3.336, 2.116], [7.761, 8.622, 7.423], [4.973, 9.503, 6.186], [3.495, 7.671, 4.761], [0.54, 7.685, 8.544], [9.383, 1.074, 6.547]], "Si": [[5.839, 2.645, 5.113], [1.442, 8.421, 7.318], [3.68, 1.962, 2.94], [4.229, 8.092, 6.155], [7.14, 8.054, 8.853], [6.367, 2.051, 8.062], [0.35, 2.448, 10.239], [9.881, 9.495, 2.886], [2.238, 4.353, 6.76], [0.218, 6.027, 8.589], [7.219, 5.376, 2.359], [9.664, 4.541, 3.998], [7.378, 8.173, 3.339], [2.895, 7.2, 1.194]], "Y": [[5.258, 3.143, 0.737], [7.921, 4.508, 9.708], [6.993, 10.334, 6.034], [1.429, 7.029, 4.231], [9.466, 3.325, 6.863], [1.612, 4.571, 1.301], [4.614, 5.958, 8.664], [7.607, 6.597, 6.299], [9.668, 7.477, 0.741], [5.274, 9.804, 0.666], [1.888, 10.087, 1.296], [8.469, 2.131, 2.596]]}}, "structure_relaxed_by_dft": {"cubic_cell_side_angstrom": 10.456, "positions_angstrom": {"La": [[2.959, 1.447, 8.593], [9.477, 0.003, 8.637], [4.417, 5.37, 4.204], [0.823, 0.706, 5.172]], "O": [[7.423, 8.485, 4.927], [6.686, 9.116, 2.33], [0.22, 5.4, 3.032], [3.059, 7.842, 7.342], [1.574, 2.735, 6.581], [1.844, 3.192, 9.985], [3.412, 0.3, 10.405], [9.126, 5.563, 7.975], [5.264, 1.996, 9.193], [1.453, 10.01, 7.641], [7.251, 0.678, 8.133], [5.237, 6.786, 6.372], [5.747, 8.65, 9.475], [6.984, 1.76, 4.446], [4.382, 2.605, 4.399], [9.974, 3.043, 4.386], [8.412, 8.453, 9.8], [3.199, 6.202, 10.412], [5.595, 1.893, 6.592], [0.783, 0.867, 10.04], [9.297, 0.285, 3.689], [6.885, 6.595, 3.433], [0.058, 5.619, 10.145], [0.776, 8.233, 5.917], [6.193, 4.257, 5.321], [4.896, 1.28, 2.129], [6.864, 6.515, 8.537], [5.715, 4.624, 9.811], [7.933, 5.964, 1.063], [2.423, 1.044, 3.2], [7.419, 2.808, 0.856], [1.357, 7.866, 0.949], [9.741, 2.753, 9.102], [9.278, 5.374, 5.353], [3.601, 4.304, 7.496], [8.258, 4.367, 3.106], [10.419, 2.84, 1.303], [5.762, 4.681, 2.28], [7.424, 3.301, 7.851], [0.906, 9.194, 3.397], [9.954, 9.777, 1.276], [3.717, 8.541, 1.485], [2.73, 6.241, 2.475], [1.046, 4.98, 7.617], [2.246, 5.071, 5.277], [9.026, 8.062, 2.951], [3.304, 3.362, 2.175], [7.676, 8.622, 7.4], [4.852, 9.498, 6.163], [3.468, 7.635, 4.715], [0.617, 7.527, 8.428], [9.564, 1.116, 6.605]], "Si": [[5.869, 2.694, 5.154], [1.504, 8.412, 7.329], [3.716, 1.992, 2.993], [4.203, 8.039, 6.101], [7.122, 8.1, 8.862], [6.406, 2.058, 8.051], [0.405, 2.443, 10.241], [9.868, 9.504, 2.855], [2.218, 4.257, 6.689], [0.14, 5.942, 8.547], [7.191, 5.376, 2.359], [9.649, 4.59, 3.996], [7.389, 8.163, 3.366], [2.853, 7.223, 1.155]], "Y": [[5.26, 3.117, 0.749], [7.875, 4.517, 9.701], [6.863, 10.293, 6.032], [1.392, 7.042, 4.225], [9.598, 3.35, 6.884], [1.616, 4.543, 1.322], [4.596, 5.96, 8.659], [7.535, 6.556, 6.335], [9.644, 7.437, 0.752], [5.263, 9.848, 0.784], [1.865, 10.109, 1.319], [8.475, 2.148, 2.649]]}}, "run_times": ["a learned potential's quench at 7 K/ps in LAMMPS, 4 melts to a run, 4 runs (398 to 401 atoms): 2,541 to 4,513 s each on 4 vCPUs (AMD EPYC, Intel Xeon).", "a learned potential's quench of 6 small cells in LAMMPS (77 atoms): 231 s on 4 vCPUs (AMD EPYC).", "r²SCAN relaxation, 6 runs (77 to 82 atoms): 21 to 130 s each on 16 vCPUs (AMD EPYC, Intel Xeon).", "r²SCAN single point, 6 runs (77 to 82 atoms): 6 to 14 s each on 16 vCPUs (AMD EPYC, Intel Xeon).", "HSE06 single point, 6 runs (77 to 82 atoms): 18 to 39 s each on 16 vCPUs (AMD EPYC, Intel Xeon)."]}